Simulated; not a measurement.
{"series": "Paramagnetic pairs with an interstitial Cr in silicon, at the charge 0", "what_changes": "its partner (a small v is a vacancy)", "about": "These values are gathered from the members' own records, and the series may have further members that aren't given here. A pair of members is compared in the methods that have both. The methods disagree on it if two put it in opposite orders, each by more than any stated margin, and it's otherwise too close to tell if one is within that margin. Signs are counted likewise. A percentage is null where the mean size is within the margin. Agreement between methods doesn't show that they're right.", "quantities": [{"quantity": "the principal hyperfine coupling of ²⁹Si, for the shell and along the axis where it's largest in HSE06, in MHz", "methods_and_checks": ["These are calculated by DFT in VASP, in HSE06, a dielectric-dependent PBE0, r²SCAN and PBEsol, all at HSE06's static structure, with no spin–orbit coupling. Even in the hybrids, a small isotropic part can be off by tens of per cent or more for that reason, as each record's tests on radicals show. Each cell has one k-point. For the same spin density a coupling goes as 1/S. Against measured couplings, HSE06's median error in size was 7% for nuclei other than transition-metal guests' own, which passed our check, and 39% for those, which missed it: d³ and d⁵ ions were too small, and the d⁷ and d⁸ ions of Co, Ni and Cu too large."], "members": [{"member": "Al_Si, S = 5/2", "HSE06": 10.3, "DD-PBE0": 9.39, "r²SCAN": 9.58, "PBEsol": 7.34}, {"member": "Au_Si, S = 3/2", "note": "its one k-point may be rough; has opposed spins", "HSE06": 62.7, "DD-PBE0": 46.9, "r²SCAN": 53.1, "PBEsol": 30.6}, {"member": "B_Si, S = 5/2", "HSE06": 9.3, "DD-PBE0": 8.43, "r²SCAN": 7.98, "PBEsol": 6.32}, {"member": "C_Si, S = 2", "HSE06": 51.4, "DD-PBE0": 36.7, "r²SCAN": 42.7, "PBEsol": 26.1}, {"member": "Ga_Si, S = 5/2", "HSE06": 10.3, "DD-PBE0": 9.5, "r²SCAN": 9.68, "PBEsol": 7.41}, {"member": "In_Si, S = 5/2", "HSE06": 10.0, "DD-PBE0": 9.19, "r²SCAN": 9.46, "PBEsol": 7.13}, {"member": "Zn_Si, S = 2", "HSE06": 27.7, "DD-PBE0": 21.2, "r²SCAN": 23.8, "PBEsol": 16.5}], "agreement": {"margin": 1.0, "all methods": {"on_each_member's_sign": {"agree": 7, "disagree": 0}, "on_each_pair's_order": {"agree": 15, "disagree": 0, "too_close_to_tell": 6}}, "DD-PBE0 against HSE06": {"on_each_member's_sign": {"agree": 7, "disagree": 0}, "on_each_pair's_order": {"agree": 15, "disagree": 0, "too_close_to_tell": 6}, "mean_difference": -5.77, "mean_absolute_difference_as_percent_of_the_mean_size": 22.2, "mean_absolute_difference_in_changes_between_members_as_percent_of_their_mean_size": 30.1}, "r²SCAN against HSE06": {"on_each_member's_sign": {"agree": 7, "disagree": 0}, "on_each_pair's_order": {"agree": 15, "disagree": 0, "too_close_to_tell": 6}, "mean_difference": -3.63, "mean_absolute_difference_as_percent_of_the_mean_size": 14.0, "mean_absolute_difference_in_changes_between_members_as_percent_of_their_mean_size": 17.9}, "PBEsol against HSE06": {"on_each_member's_sign": {"agree": 7, "disagree": 0}, "on_each_pair's_order": {"agree": 15, "disagree": 0, "too_close_to_tell": 6}, "mean_difference": -11.5, "mean_absolute_difference_as_percent_of_the_mean_size": 44.2, "mean_absolute_difference_in_changes_between_members_as_percent_of_their_mean_size": 54.1}}}]}